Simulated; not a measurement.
{"formula": "Nb2S9", "space_group": "P-1", "property": "effective masses", "method": {"name": "r²SCAN+rVV10 without spin–orbit coupling or phonons, as the bare bands' conductivity masses, averaged over each edge's carriers at 300 K", "program": "The DFT code and BoltzTraP2 26.3.1", "known_error": "We have no test on bands as narrow as its holes', whose masses depend strongly on the functional, and whose real carriers often hop as small polarons, while in our tests the electrons' masses of 12 semiconductors were 8% off HSE06's."}, "notes": ["A carrier's mass is the harmonic mean over directions.", "The distance to the next band is the least at one k-point, among the states within 0.1 eV of the edge.", "A density-of-states mass gives the effective density of states at 300 K, and can lie under the conductivity mass where a band isn't parabolic.", "Coordinates of k are in the reciprocal axes of the conventional cell.", "The remaining notes are on the crystal's structure and ground state.", "The gap in r²SCAN+rVV10 is typically 20 to 30% too narrow, by our tests."], "structure": {"cell": {"a": 7.793, "b": 8.143, "c": 7.886, "alpha": 98.66, "beta": 91.12, "gamma": 94.31}, "sites": [["Nb", "2i", 0.0921, 0.1371, 0.1006], ["Nb", "2i", 0.4133, 0.3958, 0.3591], ["S", "2i", 0.0087, 0.5847, 0.7934], ["S", "2i", 0.0323, 0.8592, 0.1928], ["S", "2i", 0.0916, 0.3104, 0.4102], ["S", "2i", 0.1781, 0.0031, 0.8114], ["S", "2i", 0.2301, 0.4304, 0.084], ["S", "2i", 0.3503, 0.6933, 0.4632], ["S", "2i", 0.3978, 0.0927, 0.2061], ["S", "2i", 0.4258, 0.3343, 0.6635], ["S", "2i", 0.4398, 0.7371, 0.8947]], "relaxed_in": "r²SCAN+rVV10", "starting_structure": "a guess, made by putting other elements into another crystal's structure, and relaxing or resizing it with learned potentials"}, "values": {"electron_mass_mₑ": 2.0, "electron_masses_by_direction_mₑ": {"at 10° from a": 1.1, "at 11° from c": 2.6, "at 8° from the normal to the ac plane": 5.3}, "electron_density_of_states_mass_mₑ": 3.4, "effective_density_of_conduction_states_at_300_K_per_cm3": 1.5e+20, "conduction_bottom_at": "near k = (0.37, 0.41, 0.3)", "distance_to_the_next_conduction_band_eV": 0.05, "hole_mass_mₑ": 3.7, "hole_masses_by_direction_mₑ": {"at 40° from the normal to the ab plane": 2.3, "at 14° from b": 3.7, "at 39° from a": 9.4}, "hole_density_of_states_mass_mₑ": 3.3, "effective_density_of_valence_states_at_300_K_per_cm3": 1.5e+20, "valence_top_at": "zone-boundary point k = (0, 0.5, −0.5)", "distance_to_the_next_valence_band_eV": 0.17}, "ground_state": {"method": "r²SCAN+rVV10", "program": "dft", "energy_above_hull_meV_per_atom": 26, "magnetic_order": "none"}, "run_times": {"this_property": ["r²SCAN+rVV10 single point with band energies, 6 runs (22 atoms, 3×3×3 k-mesh): from 7 s (bands at 1 k-point) to 31 s (bands at 320 k-points) on 16 vCPUs (AMD EPYC), summing to 2.2 min.", "BoltzTraP2, band interpolation and Boltzmann transport (22 atoms, 5 bands, 587 irreducible k-points): 4 s on 4 vCPUs (AMD EPYC).", "Together these used 35 vCPU-minutes."]}}